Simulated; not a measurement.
{"formula": "Sr3InGe3", "space_group": "C2/m", "property": "orbital make-up of the electronic states", "method": {"name": "r²SCAN, with Löwdin's projections of the states", "program": "our DFT code", "known_error": "In our tests on 61 crystals, our DFT code and VASP agreed within 0.05 eV on a centre and 1 point on a share nine times in ten, but another choice of orbitals often changes a share by 10 to 60% of itself, and typically moves a centre by 0.1 eV, or by 0.3 for an early metal's d and 0.7 for a metal's p."}, "notes": ["Our DFT code projects the states on free atoms' orbitals, made orthogonal by Löwdin's method, and our own script averages over energy, so counts and shares are approximate.", "A shell's centre is the mean energy of the middle 80% of its filled states, over all its element's atoms, and its marks are the means around their 10% and 90% points. Its count includes its share of the bonds, so a formally empty shell has one too.", "Energies are from the Fermi level, and states are counted down to −17 eV. A shell may have gaps between its marks, so its centre is a mean and needn't be a level. Weight in a distant band can pull a mark far out, and the centre too.", "Densities of states are of both spins, and are converged to about 5%, except beside narrow peaks and in dips. Those at the Fermi level are averaged over about 0.1 eV, so beside a steep edge they take in its tail.", "The rest of the states lies in shells that aren't named, such as most elements' outer s, or in no orbital, as between the atoms. Most metals' empty p shells aren't projected on, so their neighbours' counts and shares take in part of that weight.", "The empty d shell of Sr is projected on for the shares, and not for the counts.", "The d shell of Sr is wide enough to take in part of the neighbours' states, so its weight at the Fermi level can be too high.", "These states are calculated without spin–orbit coupling, which would split In 5p."], "structure": {"cell": {"a": 11.882, "b": 4.747, "c": 14.828, "beta": 109.18}, "sites": [["Sr", "4i", 0.0126, 0, 0.3773], ["Sr", "4i", 0.1058, 0, 0.9253], ["Sr", "4i", 0.2276, 0, 0.2228], ["In", "4i", 0.2808, 0, 0.6036], ["Ge", "4i", 0.3561, 0, 0.4446], ["Ge", "4i", 0.4031, 0, 0.9253], ["Ge", "4i", 0.4823, 0, 0.779]], "relaxed_in": "r²SCAN", "starting_structure": "a guess, made by putting other elements into a known structure and scaling its cell"}, "values": {"filled_shells": {"In 5s": {"electrons_per_atom": 1.2, "centre_eV": -6.07, "lower_mark_eV": -9.8, "upper_mark_eV": -2.8}, "In 5p": {"electrons_per_atom": 2.2, "centre_eV": -3.57, "lower_mark_eV": -9.0, "upper_mark_eV": -1.0}, "Ge 4s": {"electrons_per_atom": 1.6, "centre_eV": -8.3, "lower_mark_eV": -10.2, "upper_mark_eV": -4.3}, "Ge 4p": {"electrons_per_atom": 3.5, "centre_eV": -2.28, "lower_mark_eV": -5.3, "upper_mark_eV": -0.8}}, "states_at_the_fermi_level_per_eV_per_atom": 0.18, "mean_states_per_eV_per_atom_in_ranges_from_the_fermi_level": {"−1.5 to 0 eV": 0.39, "−0.3 to 0 eV": 0.2, "0 to 0.3 eV": 0.3, "0 to 1.5 eV": 0.52}, "shares_at_the_fermi_level_percent": {"Sr 4d": 45, "Ge 4p": 29, "In 5p": 10, "Ge 4s": 4, "In 5s": 3, "the rest": 8}, "states_at_the_fermi_level_per_eV_per_atom_of_its_element": {"Sr 4d": 0.19, "In 5s": 0.039, "In 5p": 0.12, "Ge 4s": 0.018, "Ge 4p": 0.12}}, "ground_state": {"method": "r²SCAN", "program": "our DFT code", "energy_above_hull_meV_per_atom": 40, "magnetic_order": "none"}, "notes_on_the_results": {"notes": ["Within 1.5 eV of the Fermi level the density of states, per eV and atom and averaged over about 0.1 eV, is highest (0.77) at the lower end of that range. Within 1.5 eV of the Fermi level it is lowest (0.16) at −0.05 eV."]}, "run_times": {"this_property": ["Our DFT code, r²SCAN single point with density of states, 2 runs (14 atoms, 8×8×8 k-mesh, 15×15×15 k-mesh for the density of states): 4.7 to 6.0 min each on 16 vCPUs (Intel Xeon).", "Of these, the runs added for the analysis of the shells (methods run: r²SCAN) used 75 vCPU-minutes.", "Of these, the runs added for the analysis of the Fermi level (methods run: r²SCAN) used 96 vCPU-minutes.", "A calculation may also rest on runs that weren't added for it."]}}